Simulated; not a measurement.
{"material": "F-43m LuNiSb(110) on Fm-3m HfO₂(110)", "family": "junctions of semiconductors and insulators", "design": {"substrate": "HfO2 Fm-3m", "film": "LuNiSb", "fit": 1}, "method": "One abrupt interface between two stoichiometric slabs in vacuum, at 0 K, with the film strained to the substrate. Indices are on the axes of each space group's standard setting. Each crystal was relaxed beforehand in r²SCAN+rVV10 in VASP. The learned potential PET-MAD ranked its faces and endings, and with D3 chose the arrangement, and but for magnetic metals and some other magnets set the film's thinning and inner displacements and each slab's far face, which DFT holds as they are. r²SCAN+rVV10 in our DFT code (PAW, 480 eV, dipole correction) relaxed up to 6 Å on each side of the interface, and the same atoms of each slab alone, for up to three pairs of endings. The values are those of the pair with the highest work of separation less the cost of its two cuts, which is the potential's less what the bare slabs gain in DFT. Band edges are those of the unstrained bulk crystals in HSE06, plus any spin–orbit shift from r²SCAN in VASP, lined up by the atoms' potentials in each slab's middle, and followed to the interface along any field there.", "check_against_measurements": {"summary": "The valence offsets were compared with published measurements on 103 pairs, whatever face was measured, and the conduction offsets on 40, many of them derived from measured gaps. They were 0.91 and 0.93 eV off (root mean square). Half of the valence offsets were within 0.38 eV, but 19 missed by over 1 eV, and the worst by 3.9 eV. Sorted afterwards, those with a face that is said to be made neutral by a partly filled plane, or with a warning of a field, did no better than predicting no change, and those with a gap of over 6 eV were about 1.2 eV off. The work and the dipole are unchecked. About a fifth of the library was added after this comparison: most of its magnets, ordered alloys and semimetals, every crystal of over 24 atoms, and those with Pr, Nd or a noble gas.", "properties": {"valence offset": {"bar": "missed, with a mean error in a change of 0.92 eV, against a bar of 0.35 and 1.76 for predicting no change", "least_change_taken_as_resolved": "0.95 eV"}, "conduction offset": {"bar": "missed, with a mean error in a change of 0.70 eV, against a bar of 0.35 and 1.42 for predicting no change", "least_change_taken_as_resolved": "0.95 eV"}}}, "known_limit": "Where our DFT code holds a lanthanide's 4f shell in the core, it uses pslibrary's PAW files with an added f projector. That projector was set by agreement with VASP, so a repeat in VASP isn't wholly independent. Our DFT code often warns that a k-mesh, which is shifted off Γ, lacks the crystal's symmetry. For 107 bulk crystals with that warning, the HSE06 gaps were within 0.1 eV of VASP's. Its effect on the slabs is untested.", "warnings": ["The 4f electrons of Lu are held in the core, as for a trivalent atom, by pslibrary's PAW files with an added f projector that was set by agreement with VASP.", "Nothing tests how far the two crystals would react in time, or whether this interface could be grown. Other faces, endings or oxygen contents can give very different values."], "caution": "Some of these results are doubtful; see the notes after them.", "substrate": {"formula": "HfO2", "space_group": "Fm-3m", "lattice_lengths_A": [5.038, 5.038, 5.038], "face": "(110)", "cells_in_the_ending": 1, "outer_planes_before_relaxing": "HfO₂, HfO₂ at 1.8 Å", "on_the_relaxed_bare_face": "each element's outermost atom lies at a depth of 0.0 Å for O and 0.3 Å for Hf", "hse06_gap_eV": 5.43, "r2scan_rvv10_gap_without_spin_orbit_coupling_eV": 4.29, "spin_orbit_coupling_included": true, "bare_ionisation_energy_eV": 6.62, "bare_electron_affinity_eV": 1.19}, "film": {"formula": "LuNiSb", "space_group": "F-43m", "lattice_lengths_A": [6.199, 6.199, 6.199], "face": "(110)", "cells_in_the_ending": 1, "outer_planes_before_relaxing": "LuNiSb, LuNiSb at 2.2 Å", "on_the_relaxed_bare_face": "each element's outermost atom lies at a depth of 0.0 Å for Sb, 0.1 Å for Lu and 0.3 Å for Ni", "note": "The lattice lengths are the unstrained crystal's, and the bare levels the strained film's.", "hse06_gap_eV": 0.34, "r2scan_rvv10_gap_without_spin_orbit_coupling_eV": 0.32, "spin_orbit_coupling_included": true, "bare_ionisation_energy_eV": 3.81, "bare_electron_affinity_eV": 3.47}, "fit": "2 cells of LuNiSb(110) on 3 of HfO₂(110), with [001] along [1-1-2], in 53.8 Å² and 165 atoms; the film is strained by −0.5% and −0.5% in the plane and +0.4% along its normal", "values": {"valence_offset_eV": 4.55, "conduction_offset_eV": -0.53, "work_of_separation_J_per_m2": 2.08, "shortest_distance_across_A": 2.07, "interface_dipole_eV": 1.75, "alignment": "straddling (type I), with the lower conduction edge in LuNiSb and the higher valence edge in LuNiSb"}, "standard_errors": {}, "definitions": {"valence_offset_eV": "The film's valence edge less the substrate's.", "conduction_offset_eV": "The film's conduction edge less the substrate's.", "work_of_separation_J_per_m2": "The energy to part the interface into two relaxed slabs, with the film still strained.", "shortest_distance_across_A": "The shortest distance between an atom of the substrate and one of the film.", "interface_dipole_eV": "How far joining raises the film's levels against the substrate's, from where a common vacuum level puts them."}, "search": ["the learned potential PET-MAD, with D3's dispersion, relaxed 32 placings, and has a work of separation of 2.38 J/m² for this one", "HfO₂ ends, before relaxing and in one cell of its face, in HfO₂, HfO₂ at 1.8 Å", "LuNiSb ends, before relaxing and in one cell of its face, in LuNiSb, LuNiSb at 2.2 Å"], "other_endings": [], "bonding": "shortest distance across 2.07 Å (Ni–O, the film's atom first); contacts within 1.17 times their covalent radii and 0.7 Å of both atoms' shortest: Ni–O 1.9 per nm² at 2.07 Å, Lu–O 9.3 per nm² at 2.20–2.36 Å, Ni–Hf 1.9 per nm² at 2.59 Å, Sb–Hf 3.7 per nm² at 2.95–3.50 Å", "structure": {"cell_A": [[3.562, 5.038, 0.0], [-7.125, 5.038, 0.0], [0.0, 0.0, 56.0]], "symbols": "Hf O O Hf O O Hf O O Hf O O Hf O O Hf O O Hf O O Hf O O Hf O O Hf O O Hf O O Hf O O Hf O O Hf O O Hf O O Hf O O Hf O O Hf O O Hf O O Hf O O Hf O O Hf O O Hf O O Hf O O Hf O O Hf O O Hf O O Hf O O Hf O O Hf O O Hf O O Hf O O Hf O O Lu Ni Sb Lu Ni Sb Lu Ni Sb Lu Ni Sb Lu Ni Sb Lu Ni Sb Lu Ni Sb Lu Ni Sb Lu Ni Sb Lu Ni Sb Lu Ni Sb Lu Ni Sb Lu Ni Sb Lu Ni Sb Lu Ni Sb Lu Ni Sb Lu Ni Sb Lu Ni Sb Lu Ni Sb Lu Ni Sb Lu Ni Sb Lu Ni Sb", "substrate_atoms": 99, "positions_from_the_learned_potential_A": [[0.0, 5.03, 6.94], [-1.78, 6.25, 6.69], [-5.34, 3.82, 6.69], [-1.78, 7.55, 8.34], [-3.56, 3.76, 8.51], [-3.56, 6.3, 8.51], [-3.56, 5.04, 10.36], [-1.78, 6.3, 10.29], [-5.34, 3.78, 10.29], [-1.78, 7.56, 12.08], [-3.56, 8.82, 12.08], [-0.0, 6.3, 12.08], [-3.56, 5.04, 13.86], [-1.78, 6.3, 13.86], [-1.78, 8.82, 13.86], [-1.78, 7.56, 15.64], [-3.56, 8.82, 15.64], [-3.56, 6.3, 15.64], [-3.56, 5.04, 17.42], [-1.78, 6.3, 17.42], [-1.78, 8.82, 17.42], [-1.78, 7.56, 19.2], [-3.56, 8.82, 19.2], [-3.56, 6.3, 19.2], [-3.52, 5.05, 20.92], [-1.83, 6.27, 20.98], [-5.25, 3.74, 21.06], [-1.78, 7.6, 22.74], [-3.62, 8.85, 22.63], [-3.52, 6.36, 22.98], [-3.82, 5.0, 24.6], [-1.83, 5.39, 24.95], [-1.91, 8.74, 24.43], [-3.56, 5.03, 6.94], [-5.34, 6.25, 6.69], [1.78, 3.82, 6.69], [-5.34, 7.55, 8.34], [-3.56, 8.8, 8.51], [0.0, 1.26, 8.51], [3.56, 5.04, 10.36], [-5.34, 6.3, 10.29], [1.78, 3.78, 10.29], [1.78, 2.52, 12.08], [0.0, 3.78, 12.08], [-3.56, 6.3, 12.08], [-0.0, 0.0, 13.86], [-5.34, 6.3, 13.86], [1.78, 3.78, 13.86], [1.78, 2.52, 15.64], [-0.0, 3.78, 15.64], [-0.0, 1.26, 15.64], [0.0, 0.0, 17.42], [-5.34, 6.3, 17.42], [1.78, 3.78, 17.42], [1.78, 2.52, 19.2], [0.0, 3.78, 19.2], [-0.0, 1.26, 19.2], [-7.08, 5.05, 20.93], [-5.26, 6.24, 21.01], [1.63, 3.72, 21.06], [-5.32, 7.57, 22.83], [-0.15, 3.73, 23.07], [0.09, 1.27, 22.68], [-7.11, 5.05, 24.36], [-5.42, 6.33, 24.7], [1.96, 3.77, 24.59], [-3.56, 10.07, 6.94], [1.78, 6.25, 6.69], [-1.78, 3.82, 6.69], [-1.78, 2.52, 8.34], [0.0, 3.76, 8.51], [0.0, 6.3, 8.51], [-0.0, 5.04, 10.36], [-1.78, 1.26, 10.29], [-1.78, 3.78, 10.29], [-1.78, 2.52, 12.08], [-3.56, 3.78, 12.08], [-0.0, 1.26, 12.08], [0.0, 5.04, 13.86], [-1.78, 1.26, 13.86], [-1.78, 3.78, 13.86], [-1.78, 2.52, 15.64], [-3.56, 3.78, 15.64], [0.0, 6.3, 15.64], [-0.0, 5.04, 17.42], [-1.78, 1.26, 17.42], [-1.78, 3.78, 17.42], [-1.78, 2.52, 19.2], [-3.56, 3.78, 19.2], [0.0, 6.3, 19.2], [-0.04, 5.02, 20.92], [1.76, 6.24, 21.03], [-1.75, 3.74, 20.99], [-1.79, 2.41, 22.71], [-3.38, 3.77, 22.96], [-0.13, 6.3, 22.82], [0.21, 5.07, 24.57], [-1.71, 1.31, 24.45], [-0.03, 3.93, 26.25], [-5.32, 7.59, 49.23], [-0.9, 2.5, 49.07], [-7.1, 5.07, 49.31], [-1.76, 1.28, 47.04], [-4.45, 8.82, 47.02], [0.02, 3.81, 47.03], [1.8, 2.54, 44.82], [-0.87, 2.54, 44.83], [-7.11, 5.06, 44.83], [-1.76, 1.29, 42.63], [-4.43, 8.84, 42.63], [0.02, 3.8, 42.63], [-5.32, 7.58, 40.43], [-0.87, 2.54, 40.43], [-7.11, 5.06, 40.43], [-1.76, 1.29, 38.23], [-4.43, 8.84, 38.23], [0.02, 3.8, 38.23], [-5.32, 7.58, 36.03], [-0.87, 2.54, 36.03], [-7.11, 5.06, 36.03], [-1.76, 1.29, 33.83], [-4.43, 8.84, 33.83], [0.02, 3.8, 33.83], [-5.31, 7.58, 31.62], [-0.87, 2.54, 31.67], [-7.1, 5.05, 31.63], [-1.79, 1.28, 29.46], [2.66, 3.77, 29.4], [0.05, 3.79, 29.48], [1.72, 2.7, 26.57], [-0.86, 2.52, 27.44], [-7.03, 5.13, 27.36], [-1.75, 5.07, 49.23], [-4.46, 5.02, 49.07], [-3.54, 2.55, 49.31], [-5.33, 3.8, 47.04], [-0.88, 6.31, 47.02], [-3.54, 6.33, 47.03], [-1.76, 5.06, 44.82], [-4.43, 5.06, 44.83], [-3.55, 2.54, 44.83], [-5.32, 3.8, 42.63], [-0.87, 6.32, 42.63], [-3.54, 6.32, 42.63], [-1.76, 5.06, 40.43], [-4.43, 5.06, 40.43], [-3.54, 2.54, 40.43], [-5.32, 3.8, 38.23], [-0.87, 6.32, 38.23], [-3.54, 6.32, 38.23], [-1.76, 5.06, 36.03], [-4.43, 5.06, 36.03], [-3.54, 2.54, 36.03], [-5.32, 3.8, 33.83], [-0.87, 6.32, 33.83], [-3.54, 6.32, 33.83], [-1.77, 5.08, 31.61], [-4.44, 5.07, 31.63], [-3.54, 2.55, 31.65], [-5.3, 3.8, 29.43], [-0.88, 6.33, 29.47], [-3.55, 6.38, 29.36], [-1.68, 5.09, 27.16], [-4.37, 5.04, 27.35], [-3.47, 2.59, 27.17]], "relaxed_positions_A": [[0.0, 5.03, 6.94], [-1.78, 6.25, 6.69], [-5.34, 3.82, 6.69], [-1.78, 7.55, 8.34], [-3.56, 3.76, 8.51], [-3.56, 6.3, 8.51], [-3.56, 5.04, 10.36], [-1.78, 6.3, 10.29], [-5.34, 3.78, 10.29], [-1.78, 7.56, 12.08], [-3.56, 8.82, 12.08], [0.0, 6.3, 12.08], [-3.56, 5.04, 13.86], [-1.78, 6.3, 13.86], [-1.78, 8.82, 13.86], [-1.78, 7.56, 15.64], [-3.56, 8.82, 15.64], [-3.56, 6.3, 15.64], [-3.56, 5.04, 17.42], [-1.78, 6.3, 17.42], [-1.78, 8.82, 17.42], [-1.78, 7.56, 19.2], [-3.56, 8.82, 19.2], [-3.56, 6.3, 19.2], [-3.52, 5.03, 21.03], [-1.82, 6.22, 20.97], [-5.27, 3.69, 21.05], [-1.79, 7.58, 22.76], [-3.63, 8.9, 22.62], [-3.54, 6.4, 22.93], [-3.86, 5.04, 24.68], [-1.83, 5.36, 24.87], [-1.91, 8.76, 24.4], [-3.56, 5.03, 6.94], [-5.34, 6.25, 6.69], [1.78, 3.82, 6.69], [-5.34, 7.55, 8.34], [-3.56, 8.8, 8.51], [0.0, 1.26, 8.51], [3.56, 5.04, 10.36], [-5.34, 6.3, 10.29], [1.78, 3.78, 10.29], [1.78, 2.52, 12.08], [0.0, 3.78, 12.08], [-3.56, 6.3, 12.08], [0.0, 0.0, 13.86], [-5.34, 6.3, 13.86], [1.78, 3.78, 13.86], [1.78, 2.52, 15.64], [0.0, 3.78, 15.64], [0.0, 1.26, 15.64], [0.0, 0.0, 17.42], [-5.34, 6.3, 17.42], [1.78, 3.78, 17.42], [1.78, 2.52, 19.2], [0.0, 3.78, 19.2], [0.0, 1.26, 19.2], [-7.06, 5.06, 20.96], [-5.26, 6.19, 20.96], [1.63, 3.67, 21.02], [-5.32, 7.61, 22.87], [-0.13, 3.81, 23.0], [0.09, 1.33, 22.64], [-7.12, 5.08, 24.38], [-5.46, 6.37, 24.64], [1.97, 3.78, 24.59], [-3.56, 10.07, 6.94], [1.78, 6.25, 6.69], [-1.78, 3.82, 6.69], [-1.78, 2.52, 8.34], [0.0, 3.76, 8.51], [0.0, 6.3, 8.51], [-0.0, 5.04, 10.36], [-1.78, 1.26, 10.29], [-1.78, 3.78, 10.29], [-1.78, 2.52, 12.08], [-3.56, 3.78, 12.08], [0.0, 1.26, 12.08], [0.0, 5.04, 13.86], [-1.78, 1.26, 13.86], [-1.78, 3.78, 13.86], [-1.78, 2.52, 15.64], [-3.56, 3.78, 15.64], [0.0, 6.3, 15.64], [0.0, 5.04, 17.42], [-1.78, 1.26, 17.42], [-1.78, 3.78, 17.42], [-1.78, 2.52, 19.2], [-3.56, 3.78, 19.2], [0.0, 6.3, 19.2], [-0.04, 4.99, 21.01], [1.76, 6.2, 21.02], [-1.74, 3.69, 20.96], [-1.8, 2.43, 22.71], [-3.37, 3.82, 22.9], [-0.11, 6.35, 22.79], [0.21, 5.1, 24.63], [-1.69, 1.32, 24.42], [-0.02, 3.92, 26.2], [-5.31, 7.54, 49.16], [-0.89, 2.45, 49.0], [-7.09, 5.02, 49.24], [-1.76, 1.23, 46.97], [-4.44, 8.77, 46.95], [0.03, 3.76, 46.96], [1.8, 2.49, 44.75], [-0.87, 2.49, 44.76], [-7.1, 5.0, 44.76], [-1.76, 1.23, 42.56], [-4.43, 8.79, 42.56], [0.02, 3.75, 42.56], [-5.32, 7.53, 40.36], [-0.87, 2.49, 40.36], [-7.1, 5.01, 40.36], [-1.76, 1.23, 38.16], [-4.43, 8.79, 38.16], [0.02, 3.75, 38.16], [-5.32, 7.53, 35.96], [-0.87, 2.49, 35.96], [-7.1, 5.01, 35.96], [-1.76, 1.23, 33.76], [-4.43, 8.79, 33.76], [0.02, 3.75, 33.76], [-5.31, 7.52, 31.55], [-0.86, 2.5, 31.59], [-7.1, 5.0, 31.56], [-1.79, 1.23, 29.39], [2.68, 3.73, 29.34], [0.05, 3.73, 29.41], [1.74, 2.66, 26.59], [-0.88, 2.44, 27.35], [-7.0, 5.1, 27.33], [-1.75, 5.02, 49.16], [-4.46, 4.97, 49.0], [-3.53, 2.5, 49.24], [-5.32, 3.75, 46.97], [-0.88, 6.25, 46.95], [-3.53, 6.28, 46.96], [-1.76, 5.01, 44.75], [-4.43, 5.01, 44.76], [-3.54, 2.49, 44.76], [-5.32, 3.75, 42.56], [-0.87, 6.27, 42.56], [-3.54, 6.27, 42.56], [-1.76, 5.01, 40.36], [-4.43, 5.01, 40.36], [-3.54, 2.49, 40.36], [-5.32, 3.75, 38.16], [-0.87, 6.27, 38.16], [-3.54, 6.27, 38.16], [-1.76, 5.01, 35.96], [-4.43, 5.01, 35.96], [-3.54, 2.49, 35.96], [-5.32, 3.75, 33.76], [-0.87, 6.27, 33.76], [-3.54, 6.27, 33.76], [-1.77, 5.02, 31.54], [-4.44, 5.0, 31.57], [-3.54, 2.49, 31.59], [-5.29, 3.72, 29.38], [-0.89, 6.26, 29.4], [-3.56, 6.32, 29.3], [-1.71, 5.04, 27.11], [-4.36, 5.02, 27.22], [-3.47, 2.53, 27.12]], "largest_force_eV_per_A": 0.023}, "notes_on_the_results": {"warnings": ["The joined cell has next to no gap in r²SCAN, so the offsets depend on how the states there are filled.", "The joined cell has rearranged, moving an atom of O in HfO₂ by 2.4 Å, and another search could end elsewhere.", "The crystals have begun to react or mix, and the values include that. These atoms have lost at least half of their shortest bonds to their own crystal, and are bonded to the other: 1 O of HfO₂ (from Hf to Ni)."]}, "run_times": ["structure search with the learned potential PET-MAD and D3 (165 atoms): 553 s on 16 vCPUs (AMD EPYC).", "r²SCAN+rVV10 potentials and edges of a bulk crystal in our DFT code (3 atoms): 7 s on 16 vCPUs (Intel Xeon).", "HSE06 band edges of a bulk crystal in our DFT code (3 atoms): 8 s on 16 vCPUs (Intel Xeon).", "r²SCAN+rVV10 potentials and edges of a bulk crystal in our DFT code (3 atoms): 5 s on 16 vCPUs (AMD EPYC).", "HSE06 band edges of a bulk crystal in our DFT code (3 atoms): 75 s on 16 vCPUs (AMD EPYC).", "r²SCAN+rVV10 relaxation of a slab in our DFT code, 3 runs (66 to 165 atoms): 675 to 10,602 s each on 16 vCPUs (AMD EPYC).", "r²SCAN+rVV10 single point of a slab in our DFT code, 2 runs (66 to 165 atoms): 604 to 10,264 s each on 16 vCPUs (AMD EPYC).", "r²SCAN+rVV10 relaxation of a slab in our DFT code (99 atoms): 105 s on 16 vCPUs (AMD EPYC).", "r²SCAN+rVV10 single point of a slab in our DFT code (99 atoms): 93 s on 16 vCPUs (AMD EPYC)."]}